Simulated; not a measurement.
{"reaction": "Hf(N(CH3)2)4 + OH → Hf(CH3NCH2)(N(CH3)2)3 + H2O", "what": "Abstraction in the gas: OH takes H from C.", "about": "One reaction of two uncharged molecules in the gas. The first is a precursor for atomic layer or chemical vapour deposition, a fragment of one or the product of its earlier exchanges, and the other a co-reactant, etchant, by-product or radical that it may meet. Such reactions run where doses overlap, and are only analogues of those on a surface. The reaction was listed by rule, so the same pair may react faster in another way, and its molecules may never have been made. Each is taken as a monomer, though some, such as BH3 and many of Al's, dimerise. Formulas show which atoms are joined, and no multiple bonds.", "method": {"program": "PySCF 2.15.1, in Gaussian basis sets with density fitting. Elements beyond Kr have scalar-relativistic core potentials, and lighter ones no relativity.", "search": "The learned potential OrbMol-v2 searched each molecule's shapes, conformers and spins. It sought the path from random guesses with the bonds half made, and by drawing the free molecules together, and followed each saddle down on both sides. Isomers of one complex are taken to interconvert freely.", "structures": "The lowest few forms of each molecule and the lowest path's saddles were relaxed in ωB97X-D3(BJ), in def2-TZVP with def2-SVP on C and H. So were that path's intermediates, and the reactants' complex and the deepest one where the potential binds them by over 34 kJ/mol, in one whole spin. That functional also gave the harmonic vibrations (by finite differences), the dipoles, the Mayer bond orders and the Hirshfeld charges, whose free atoms are spherical, spin-restricted Hartree–Fock ones.", "energies": "Single points on those structures in def2-TZVPD, with no counterpoise correction. ωB97M-V is the main method, and each molecule has the spin that is lowest in it. Open shells are unrestricted, and so is a singlet saddle, pair's complex or molecule with a partly filled d shell, where ωB97X-D3(BJ) finds that lower. Those states were tested for stability only in that functional, from which the others start. The d⁰ molecules of Cr, Ru and Os were tested too, unless a doubt says otherwise, but are taken as open shells only where all four functionals prefer that by 8 kJ/mol or more, since exact exchange favours it. Other singlet molecules are restricted and untested. r²SCAN has no exact exchange, and usually puts barriers too low. Spin–orbit coupling is left out, but for the levels of free O, OH and halogen atoms, which are from separate first-order PBE0 runs in our DFT code.", "thermal_terms": "Ideal gases at 1 bar, of rigid rotors with unscaled harmonic vibrations, each in one conformer. The entropy of modes under about 100 cm⁻¹ is damped by Grimme's formula. All the methods share these terms.", "rates": "Transition-state theory from the free reactants over each saddle, with Eckart's tunnelling. That is in series with their meeting, as hard spheres 5 Å across, and with the products' parting, by detailed balance with such a meeting (or for a single product, with its falling apart at kT/h). They're forward rates, in the limit of high pressure, with any complex in a steady state. An error of 10 kJ/mol changes one eightfold at 300 °C. The shared entropies' error can be tenfold too, and isn't in the spread."}, "known_errors": ["Against measurements on small molecules, ωB97M-V missed three of our five marks. Its reaction enthalpies are off by 7 kJ/mol on average (8%) in 27 cases with no transition metal, which passed, and by 20 (24%) in 14 with one, which missed. Its 16 rates of abstraction are off threefold on average, which passed. Its 12 other rates are off twentyfold, and their changes between like cases by 106%, which missed. The worst are its only two of transition metals: Ti(NMe2)4 with NH3 is ten million times too slow, for no known reason, and Fe(CO)4 with H2, which changes spin, 20,000 times too fast. Its 20 activation energies are off by 7 kJ/mol (42%), which missed. In that order CCSD(T), which lacks that Ti case, is off by 6%, 16%, elevenfold, eightfold and 21%. Four more cases have no calculated rate. Nearly all the rates are of silanes and germanes, and none is of Mo, W, Ru, Rh or Ir, nor of an exchange between centres, a silylation, an addition to an oxo or a transfer of O.", "In 47 random cases with a rate, most of them small, a separate search from other random starts gave one over ten times higher in 1 (2%), by 300,000 times, and over ten times lower in 2.", "DFT refines only the potential's lowest saddle for a stage, unless that fails. "], "molecules": {"Hf(N(CH3)2)4": {"spin": "singlet", "reacting_bonds": ["C–H 1.10 Å, order 0.95"], "charges_e": ["Hf +0.70", "C -0.07"], "dipole_D": 0.01, "symmetry_number": 2}, "OH": {"spin": "doublet", "dipole_D": 1.75, "symmetry_number": 1}, "Hf(CH3NCH2)(N(CH3)2)3": {"spin": "doublet", "charges_e": ["Hf +0.71"], "dipole_D": 1.38, "symmetry_number": 1}, "H2O": {"spin": "singlet", "reacting_bonds": ["O–H 0.96 Å, order 1.00"], "dipole_D": 2.05, "symmetry_number": 2}}, "reaction_enthalpy_at_298_K_kJ_mol": {"ωB97M-V": -118.2, "PW6B95-D3(BJ)": -121.5, "PBE0-D3(BJ)": -118.8, "r²SCAN-D4": -123.6, "range": "5.4 kJ/mol, 4% of their mean size", "signs": "agree"}, "of_which_zero_point_kJ_mol": -2.4, "reaction_entropy_at_298_K_J_mol_K": 21.7, "ωB97M-V_reaction_free_energy_at_1_bar_kJ_mol": {"100 °C": -126.5, "200 °C": -129.3, "300 °C": -132.1, "400 °C": -135.1}, "paths": [{"whole_spin": "doublet", "tries": 88, "path": "The lowest found. A lower one may exist.", "stages": [{"no_barrier": "On the potential the free reactants can fall together into the products' complex with no barrier. ωB97X-D3(BJ) single points at 18 places on that approach, from +7 to -131 kJ/mol over those molecules in their lowest spins, show none over 4 kJ/mol, though one between two of them wouldn't show, and that functional and basis tend to bind more than ωB97M-V does."}], "lowest_complexes_found": [{"what": "the reactants' complex", "enthalpy_over_the_free_reactants_at_298_K_kJ_mol": {"ωB97M-V": -240.4, "PW6B95-D3(BJ)": -245.3, "PBE0-D3(BJ)": -238.7, "r²SCAN-D4": -261.4, "range": "22.7 kJ/mol, 9% of their mean size", "signs": "agree"}, "entropy_at_298_K_J_mol_K": -140.6, "parting": ["C–H 1.10 Å, order 0.94"], "forming": ["O–H 2.43 Å, order 0.00"], "other_bonds_between_the_two": ["Hf–O 2.00 Å, order 1.05"], "charge_on_the_first_reactants_atoms_e": 0.26, "spin_on_them": 1.0}]}], "rates": {"no_saddle": "The methods enter only by the reaction's free energy, so their agreement says nothing of the rate's error.", "°C": [100, 200, 300, 400], "log10_rate_constant_cm3_per_molecule_and_s": {"hard spheres": [-9.3, -9.2, -9.2, -9.1]}, "ωB97M-V_log10_chance_per_collision": [0.0, 0.0, 0.0, 0.0], "ωB97M-V_limited_at_300_°C_by": "the reactants' meeting, so this is only a ceiling, and the need to line up can make the real rate far lower"}, "doubts": ["Some of these results are doubtful; see the notes after them."], "notes_on_the_results": {"doubts": ["At 100 °C and 1 bar a complex's free energy in ωB97M-V is 62 kJ/mol under both the free reactants' and the products'. So once collisions have cooled it the pair can be held there, and the products may come far more slowly than this rate, which counts only free reactants."]}, "run_times": ["search over shapes, conformers and spins, with the learned potential OrbMol-v2, 2 runs (36 to 37 atoms): 169 to 267 s each on 16 vCPUs (AMD EPYC).", "ωB97X-D3(BJ) relaxations and vibrations, and single points in four functionals, in PySCF, 2 runs (36 to 37 atoms): 4,979 to 11,019 s each on 16 vCPUs (AMD EPYC, Intel Xeon).", "search over shapes, conformers and spins, with the learned potential OrbMol-v2, 2 runs (2 to 3 atoms): 9 to 13 s each on 4 vCPUs (Intel Xeon).", "ωB97X-D3(BJ) relaxations and vibrations, and single points in four functionals, in PySCF, 2 runs (2 to 3 atoms): 7 to 18 s each on 4 vCPUs (AMD EPYC).", "search for a reaction's path, with the learned potential OrbMol-v2 (39 atoms): 1,215 s on 16 vCPUs (Intel Xeon).", "ωB97X-D3(BJ) single points along a path, in PySCF (39 atoms): 3,502 s on 32 vCPUs (AMD EPYC).", "ωB97X-D3(BJ) relaxation of a complex, its vibrations, and single points in four functionals, in PySCF (39 atoms): 7,373 s on 32 vCPUs (AMD EPYC)."]}